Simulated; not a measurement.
{"property": "nucleation of a metal on a surface: a small cluster, flat against heaped", "metal": "Zn", "atoms": 3, "substrate": "4H-SiC(0001), with one H on each top Si atom", "series": ["Zn clusters on 4H-SiC(0001), with one H on each top Si atom, by the number of atoms", "Clusters of 3 atoms on 4H-SiC(0001), with one H on each top Si atom, by the metal", "Clusters of 3 Zn atoms, by the substrate"], "slab": "The slab was cut from the bulk crystal, with 4 bilayers and an H-capped back. The lowest bilayer and its H are held. Its cell has 120 atoms. It ends on a hexagonally stacked bilayer, which is one of this polytype's two sorts of terrace.", "method": "Plane-wave PAW DFT, with a dipole correction, a 2×2 k-mesh and 0.03 eV of Gaussian smearing, from which the energies are extrapolated to none. r²SCAN+rVV10 (cutoff 510 eV) chose the structures. PBEsol (510 eV) and rev-vdW-DF2 (510 eV) relaxed those again wherever they give a value, with no wider search. All are on r²SCAN+rVV10's lattice. In the DFT code each final energy had a search for lower electronic states with collinear spins, which doesn't try every magnetic order. There is no spin–orbit, zero-point or thermal term, and no vibrations were calculated. The free atom is in each method's lowest state, which needn't be the real atom's.", "search": "The learned potentials PET-MAD-S v1.6.0 and PET-OMat-S v1.0.0 (with D3) and a third one relaxed 370 random, grown and altered starts, and any that split or came within 4.3 Å of its periodic image was dropped. r²SCAN+rVV10 at 450 eV on a 1×1 k-mesh shifted off Γ began to relax 18 of their low structures, and went on with 12, of which 5 had the full settings. A potential also chose some of the relaxations' steps, but every structure here ends on DFT's own forces (at most 0.06 eV/Å, or 0.08 in the other relaxed methods).", "definitions": "A cluster is heaped if an atom sits on top of others, or stands over 1.2 Å above one and clearly further from the slab, so an upright one counts. Any other is called flat, and can be tilted, puckered or even three-dimensional. Either may be a saddle. One under which a bond of the slab has parted counts apart, as reacted. Reactions, alloying and defects weren't searched for. But for their difference, the energies are of the lower of flat and heaped, and a positive binding is a gain.", "known_errors": "This method missed our own marks against measurements. In r²SCAN+rVV10, dimers' binding on metals had a median error of 47% (0.09 eV; always guessing the measured median gives 34%), too strong in 6 of 14, with the right sign in 10 of 11 changes over 0.1 eV. Lone atoms' binding, nearly all on metals, had a median error of 26% (0.53 eV; always guessing the measured median gives 15%), too strong in 21 of 26, with the right sign in 48 of 62 changes over 0.1 eV. Whether the flat cluster of six is the lower gave the observed wetting in 50 of 59 pairs, and wrongly said 'wets' in 9 and 'does not wet' in 0, while guessing that metals alone are wetted gets 50. No nitride, silica or passivated face was among these. A search of twice the effort from another seed, on 25 random pairs of this sort, ended over 0.1 eV lower for 8 of 129 structures and as much higher for 1 (by at most 1.2 eV, or 11% of that one's binding against free atoms). It found 6 forms that the first hadn't, and missed 3. With a denser mesh (and a metal one layer thicker) or a wider sheet, the binding per atom of 12 clusters of four against free atoms moved by at most 0.09 eV (2%). Heaped less flat moved by at most 0.11 eV (10% of its mean size), but for one case whose new search missed the lowest heap, by 2.0 eV.", "doubts": ["Some of these results are doubtful; see the notes after them."], "energies_eV": {"heaped less flat, for the whole cluster (positive if flat is lower)": {"r²SCAN+rVV10": 0.22, "PBEsol": 0.19, "rev-vdW-DF2": 0.14}, "binding per atom, against lone adatoms": {"r²SCAN+rVV10": 0.21, "PBEsol": 0.24, "rev-vdW-DF2": 0.08}, "binding of the last atom, against a lone adatom": {"r²SCAN+rVV10": 0.5, "PBEsol": 0.55, "rev-vdW-DF2": 0.2}, "energy per atom over the bulk metal": {"r²SCAN+rVV10": 1.38, "PBEsol": 1.3, "rev-vdW-DF2": 0.93}, "binding per atom, against free atoms": {"r²SCAN+rVV10": 0.3, "PBEsol": 0.28, "rev-vdW-DF2": 0.18}}, "agreement_on_the_sign": {"heaped less flat, for the whole cluster (positive if flat is lower)": "all 3 methods agree", "binding per atom, against lone adatoms": "all 3 methods agree"}, "changes_of_form": ["Of the heaped structures that r²SCAN+rVV10 followed, 8 became flat. So the one that is given may be barely stable, or a saddle."], "structures_in_r²SCAN+rVV10": {"surface_cell_ang": [[10.65, 0.0], [-5.33, 9.22]], "flat": {"shape": "planar", "raised_atoms": 0, "distances_between_neighbours_ang": [2.67, 2.67, 2.67], "each_atom's_nearest_in_the_slab_ang": ["H 2.79, H 3.00, H 3.01", "H 2.79, H 3.00, H 3.02", "H 2.79, H 3.01, H 3.02"], "heights_over_the_clean_slab's_highest_atom_but_H_ang": [3.82, 3.83, 3.83], "largest_move_of_a_slab_atom_but_H_ang": 0.01, "bader_charge_e": 0.06, "atoms'_Hirshfeld_moments_muB": [0.0, 0.0, 0.0], "moment_of_the_cell_muB": 0.0, "highest_filled_and_lowest_empty_level_on_the_mesh_from_the_vacuum_eV": [-5.42, -3.5], "binding_within_the_cluster_lifted_off_and_frozen_eV": 0.47, "binding_of_that_frozen_cluster_to_the_slab_eV": 0.44, "distance_to_its_periodic_image_ang": 8.4, "atoms_from_its_middle_ang": ["Zn -0.76 1.34 -0.01", "Zn -0.78 -1.33 0.00", "Zn 1.54 -0.01 0.00"], "nearest_slab_atoms_ang": ["H 0.01 0.00 -2.33", "H -2.65 -1.54 -2.33", "H -2.65 1.54 -2.33", "H 0.01 3.08 -2.33", "H 2.68 -1.54 -2.33", "H 0.01 -3.07 -2.33", "H 2.67 1.54 -2.33"]}, "heaped": {"shape": "planar", "raised_atoms": 1, "distances_between_neighbours_ang": [2.7, 2.74, 2.75], "each_atom's_nearest_in_the_slab_ang": ["H 3.06, H 3.21, H 3.28", "H 2.97, H 3.30", "H 5.17"], "heights_over_the_clean_slab's_highest_atom_but_H_ang": [4.13, 4.2, 6.51], "largest_move_of_a_slab_atom_but_H_ang": 0.0, "bader_charge_e": 0.04, "atoms'_Hirshfeld_moments_muB": [0.0, 0.0, 0.0], "moment_of_the_cell_muB": 0.0, "highest_filled_and_lowest_empty_level_on_the_mesh_from_the_vacuum_eV": [-5.49, -3.43], "binding_within_the_cluster_lifted_off_and_frozen_eV": 0.47, "binding_of_that_frozen_cluster_to_the_slab_eV": 0.22, "distance_to_its_periodic_image_ang": 8.0, "atoms_from_its_middle_ang": ["Zn -0.58 -1.20 -0.82", "Zn 0.30 1.35 -0.74", "Zn 0.27 -0.15 1.56"], "nearest_slab_atoms_ang": ["H 1.25 2.10 -3.45", "H -1.41 -2.51 -3.45", "H 1.25 -0.97 -3.45", "H -1.41 0.57 -3.45"]}}, "lone_adatom": {"binding_against_the_free_atom_eV": {"r²SCAN+rVV10": 0.09, "PBEsol": 0.04, "rev-vdW-DF2": 0.09}, "in_r²SCAN+rVV10": {"each_atom's_nearest_in_the_slab_ang": ["H 3.17, H 3.17, H 3.17"], "heights_over_the_clean_slab's_highest_atom_but_H_ang": [4.12], "largest_move_of_a_slab_atom_but_H_ang": 0.0, "bader_charge_e": 0.02, "atoms'_Hirshfeld_moments_muB": [0.0], "moment_of_the_cell_muB": 0.0, "highest_filled_and_lowest_empty_level_on_the_mesh_from_the_vacuum_eV": [-6.09, -3.37]}}, "free_atom's_unpaired_electrons": {"r²SCAN+rVV10": 0.0, "PBEsol": 0.0, "rev-vdW-DF2": 0.0, "HSE06+D3(BJ)": 0.0}, "bulk_metal_cohesive_energy_eV": {"r²SCAN+rVV10": 1.69, "PBEsol": 1.58, "rev-vdW-DF2": 1.1}, "clean_slab_in_r²SCAN+rVV10": {"band_edges_from_the_vacuum_on_a_3x3_mesh_through_Gamma_eV": [-6.13, -3.29]}, "other_runs": "Those of the lone adatom, the clean slab and the other references are in this pair's record of two atoms, and each smaller cluster's in its own.", "notes_on_the_results": {"doubts": ["The lone adatom is only metastable. A separate search found one that stretches or opens a bond of the surface, and is more strongly bound by 0.19 eV in r²SCAN+rVV10 (68% of its binding) and 0.16 eV in PBEsol (79% of its binding)."]}, "run_times": ["relaxations with a learned potential, and not DFT, 4 runs (123 atoms): 1 to 14 s each on one shared H100.", "search for a cluster's structures on the learned potential PET-MAD-S v1.6.0 (123 atoms): 299 s on 8 vCPUs (Intel Xeon).", "search for a cluster's structures on the learned potential PET-OMat-S v1.0.0 (123 atoms): 254 s on 8 vCPUs (Intel Xeon).", "r²SCAN+rVV10 points of a first look at a cluster, in the DFT code, 4 runs (123 atoms): 11 to 15 s each on one H100.", "r²SCAN+rVV10 points of a first look at a cluster (first steps chosen on PET-MAD-S v1.6.0, corrected to them), in the DFT code, 7 runs (123 atoms): 18 to 20 s each on one H100.", "r²SCAN+rVV10 points of a first look at a cluster (first steps chosen on PET-OMat-S v1.0.0, corrected to them), in the DFT code, 7 runs (123 atoms): 17 to 22 s each on one H100.", "r²SCAN+rVV10 points that relax a cluster (first steps chosen on PET-MAD-S v1.6.0, corrected to them), in the DFT code, 5 runs (123 atoms): 15 to 35 s each on one H100.", "r²SCAN+rVV10 points that relax a cluster, in the DFT code, 3 runs (123 atoms): 9 to 24 s each on one H100.", "r²SCAN+rVV10 points that relax a cluster (first steps chosen on PET-OMat-S v1.0.0, corrected to them), in the DFT code, 4 runs (123 atoms): 14 to 25 s each on one H100.", "r²SCAN+rVV10 points that relax a cluster, with the search for lower states, in the DFT code, 2 runs (123 atoms): 19 to 38 s each on one H100.", "r²SCAN+rVV10 points that relax a cluster, with the search for lower states (first steps chosen on PET-OMat-S v1.0.0, corrected to them), in the DFT code (123 atoms): 23 s on one H100.", "r²SCAN+rVV10 points that relax a cluster, with the search for lower states (first steps chosen on PET-MAD-S v1.6.0, corrected to them), in the DFT code, 2 runs (123 atoms): 25 to 52 s each on one H100.", "PBEsol points that relax a cluster, with the search for lower states (first steps chosen on PET-OMat-S v1.0.0, corrected to them), in the DFT code (123 atoms): 22 s on one H100.", "rev-vdW-DF2 points that relax a cluster, with the search for lower states (first steps chosen on PET-OMat-S v1.0.0, corrected to them), in the DFT code (123 atoms): 24 s on one H100.", "r²SCAN+rVV10 single points of a cluster lifted off its slab, with the search for lower states, in the DFT code, 2 runs (3 atoms): 9 to 14 s each on one H100.", "PBEsol points that relax a cluster, with the search for lower states (first steps chosen on PET-MAD-S v1.6.0, corrected to them), in the DFT code (123 atoms): 18 s on one H100.", "rev-vdW-DF2 points that relax a cluster, with the search for lower states (first steps chosen on PET-MAD-S v1.6.0, corrected to them), in the DFT code (123 atoms): 31 s on one H100."]}